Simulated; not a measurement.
{"formula": "Zr3BBi", "space_group": "Cmcm", "property": "plasma frequency and Fermi velocity", "method": {"name": "r²SCAN", "program": "The DFT code and BoltzTraP2 26.3.1", "known_error": "In our tests on 28 metals, its plasma frequencies missed the measured ones by 13% in the median and were mostly too high, most of all in the magnets Fe and FeSn, at 1.7 and 2.6 times the measured."}, "notes": ["BoltzTraP2 interpolated the bands from 171 irreducible k-points. The sums over the Fermi surface are at 300 K, without spin–orbit coupling. The plasma frequency is Drude's, unscreened. All electrons are taken to have one mean free path λ, which isn't calculated. Correlations that make electrons heavier are left out."], "values": {"plasma_frequency_eV": 3.31, "rms_fermi_velocity_1e5_m_per_s": 4.19, "resistivity_times_mean_free_path_1e-16_ohm_m2": 19.5, "lowest_plasma_frequency_eV": 2.9, "highest_plasma_frequency_eV": 4.0, "resistivity_times_mean_free_path_along_best_axis_1e-16_ohm_m2": 13.6, "resistivity_times_mean_free_path_along_worst_axis_1e-16_ohm_m2": 26.5}, "structure": {"cell": {"a": 3.704, "b": 11.691, "c": 9.368}, "sites": [["Zr", "4c", 0, 0.0434, 0.25], ["Zr", "8f", 0, 0.3724, 0.0443], ["B", "4a", 0, 0, 0], ["Bi", "4c", 0, 0.7508, 0.25]], "relaxed_in": "r²SCAN", "starting_structure": "a guess, made by putting other elements into another crystal's structure, and relaxing or resizing it with learned potentials"}, "ground_state": {"method": "r²SCAN", "program": "dft", "energy_above_hull_meV_per_atom": 0, "magnetic_order": "none"}, "notes_on_the_results": {"notes": ["The plasma frequency is 4.00 eV along a, 2.92 along b and 2.90 along c, with a root mean square of 3.31. On their own k-mesh, these sums have 0.49 states per eV and atom at the Fermi level.", "The resistivity times λ is 13.6 × 10⁻¹⁶ Ω m² along a, 23.4 along b and 26.5 along c, with a harmonic mean of 19.5."]}, "run_times": {"this_property": ["r²SCAN single point with band energies, 3 runs (10 atoms, 288 k-points): from 10 s (bands at 88 k-points) to 17 s (bands at 320 k-points) on 16 vCPUs (AMD EPYC), summing to 39 s.", "BoltzTraP2, band interpolation and Boltzmann transport, 2 runs (10 atoms, 6 bands): 2 s (171 irreducible k-points) and 3 s (88 irreducible k-points) on 4 vCPUs (AMD EPYC).", "Together these used 11 vCPU-minutes."]}}